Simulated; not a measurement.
{"material": "Pbcn FeAl₃Si₂(001) on P6₃/mmc SrCuAs(10-10)", "family": "metals on semiconductors and insulators", "design": {"substrate": "SrCuAs", "film": "FeAl3Si2", "fit": 1}, "method": "One abrupt interface between two stoichiometric slabs in vacuum, at 0 K, with the film strained to the substrate. Indices are on the axes of each space group's standard setting. Each crystal was relaxed beforehand in r²SCAN+rVV10 in VASP. The learned potential PET-MAD ranked its faces and endings, and with D3 chose the arrangement, and but for magnetic metals and some other magnets set the film's thinning and inner displacements and each slab's far face, which DFT holds as they are. r²SCAN+rVV10 in our DFT code (PAW, 480 eV, dipole correction) relaxed up to 6 Å on each side of the interface, and the same atoms of each slab alone, for up to three pairs of endings. The values are those of the pair with the highest work of separation less the cost of its two cuts, which is the potential's less what the bare slabs gain in DFT. Band edges are those of the unstrained bulk crystals in HSE06, plus any spin–orbit shift from r²SCAN in VASP, lined up by the atoms' potentials in each slab's middle, and followed to the interface along any field there.", "check_against_measurements": {"summary": "The barriers were compared with published measurements on 249 pairs, whatever face was measured and with a pair's two barriers related by its measured gap, and were 0.45 eV off for electrons and 0.53 for holes (root mean square), with the largest misses on wide gaps. Their differences between two substrates under one metal beat predicting none, though for electrons only narrowly without the gaps of over 5 eV, but those between two metals on one substrate didn't: they were 0.44 eV off against 0.38, though 70% of those measured at 0.2 eV or more had the right sign. The works were compared with those of 62 pairs, mostly from liquid drops on ceramics or glass and then raised by 28% (the median by which the solid metals' calculated surface energies exceed their liquids' measured surface tensions), and were 0.76 J/m² too high on average, most of all on nitrides, SiC and diamond, and their differences were worse than predicting none (1.04 against 0.54 J/m²). The dipole is unchecked. Where two metals' barriers were calculated to differ by 0.65 eV or more, the measured difference was typically a third of that, so a ranking of metals is the calculation's, and may not hold in real contacts. The 25 electron barriers that were calculated at 0.6 eV or less, with 1.5 eV or more for holes, were 0.5 eV too low on average. About a fifth of the library was added after this comparison: most of its magnets, ordered alloys and semimetals, every crystal of over 24 atoms, and those with Pr, Nd or a noble gas. Eleven electron barriers with those metals, seven of them Cr's, were then 0.77 eV off, or 0.43 without Cr on BN, which was 2.2 eV too low. Three more were stopped unfinished.", "properties": {"electron barrier": {"bar": "missed, with an error in a change of substrate of 0.63 eV, against a bar of 0.40 and 1.31 for predicting no change", "least_change_taken_as_resolved": "0.65 eV"}, "hole barrier": {"bar": "missed, with an error in a change of substrate of 0.80 eV, against a bar of 0.40 and 1.71 for predicting no change", "least_change_taken_as_resolved": "0.8 eV"}}, "failed": {"a barrier's change between two metals on one substrate": "an error of 0.44 eV, against a bar of 0.40 and 0.38 for predicting no change", "work of separation": "an error in a change of 1.04 J/m², against a bar of 0.45 and 0.54 for predicting no change"}}, "known_limit": "Against measurements of liquid metals on crystals with a gap, this method's works of separation did worse than predicting no change. They are those of ideal, clean faces, and can be many times the measured ones, above all on diamond, SiC and nitrides.", "warnings": ["Nothing tests how far the two crystals would react in time, or whether this interface could be grown. Other faces, endings or oxygen contents can give very different values."], "caution": "Some of these results are doubtful; see the notes after them.", "substrate": {"formula": "SrCuAs", "space_group": "P6_3/mmc", "lattice_lengths_A": [4.242, 4.242, 8.512], "face": "(10-10)", "cells_in_the_ending": 1, "outer_planes_before_relaxing": "Cu, As at 1.2 Å, Sr₂ at 2.4 Å", "on_the_relaxed_bare_face": "each element's outermost atom lies at a depth of 0.0 Å for Cu, 0.8 Å for As and 2.1 Å for Sr", "hse06_gap_eV": 0.52, "r2scan_rvv10_gap_without_spin_orbit_coupling_eV": 0.11, "spin_orbit_coupling_included": true, "bare_ionisation_energy_eV": 3.52, "bare_electron_affinity_eV": 3.0}, "film": {"formula": "FeAl3Si2", "space_group": "Pbcn", "lattice_lengths_A": [6.012, 6.014, 9.382], "face": "(001)", "cells_in_the_ending": 1, "outer_planes_before_relaxing": "Al₂, Al₂Si₂ at 1.4 Å, Fe₂ at 2.3 Å", "on_the_relaxed_bare_face": "each element's outermost atom lies at a depth of 0.0 Å for Al, 1.6 Å for Si and 2.5 Å for Fe", "note": "The lattice lengths are the unstrained crystal's, and the bare levels the strained film's.", "bare_work_function_eV": 4.7}, "fit": "2 cells of FeAl₃Si₂(001) on 2 of SrCuAs(10-10), with [1-10] along [1-210], in 72.2 Å² and 144 atoms; the film is strained by +0.1% and −0.2% in the plane and +0.1% along its normal", "values": {"electron_barrier_eV": 0.56, "hole_barrier_eV": -0.04, "work_of_separation_J_per_m2": 1.89, "shortest_distance_across_A": 2.29, "interface_dipole_eV": 1.14}, "standard_errors": {"electron_barrier_eV": 0.2, "hole_barrier_eV": 0.2, "interface_dipole_eV": 0.2}, "definitions": {"electron_barrier_eV": "The substrate's conduction edge less the Fermi level.", "hole_barrier_eV": "The Fermi level less the substrate's valence edge.", "work_of_separation_J_per_m2": "The energy to part the interface into two relaxed slabs, with the film still strained.", "shortest_distance_across_A": "The shortest distance between an atom of the substrate and one of the film.", "interface_dipole_eV": "How far joining raises the film's levels against the substrate's, from where a common vacuum level puts them.", "standard_errors": "Rough allowances for tied endings, a field in a slab, charge in r²SCAN's bands or a semimetal's gap on the k-mesh. They aren't statistical, and leave out the method's own error."}, "search": ["the learned potential PET-MAD, with D3's dispersion, relaxed 30 placings of 3 pairs of endings, and has a work of separation of 1.97 J/m² for this one", "SrCuAs ends, before relaxing and in one cell of its face, in Cu, As at 1.2 Å, Sr₂ at 2.4 Å", "FeAl₃Si₂ ends, before relaxing and in one cell of its face, in Al₂, Al₂Si₂ at 1.4 Å, Fe₂ at 2.3 Å"], "other_endings": ["in the same DFT with FeAl₃Si₂ ending in Al, Al₂Si₂ at 1.4 Å, Fe₂ at 2.3 Å (the cut goes through a plane of Al₂, and leaves it partly filled, with Al), which ranks 0.35 J/m² behind: electron barrier 0.56 eV, hole barrier −0.04 eV, dipole +1.14 eV and work of separation 1.58 J/m², with a bare work function of 4.71 eV for FeAl₃Si₂ and Si–Cu nearest across (its joined cell's furthest atom, of Al, moved 0.27 Å; less sure, for charge in r²SCAN's own bands and a negative barrier)", "in the same DFT with FeAl₃Si₂ ending in Al₂Si₂, Fe₂ at 1.1 Å, Al₂Si₂ at 2.0 Å, which ranks 0.55 J/m² behind: electron barrier 0.66 eV, hole barrier −0.14 eV, dipole +0.64 eV and work of separation 1.34 J/m², with a bare work function of 4.30 eV for FeAl₃Si₂ and Si–Cu nearest across (its joined cell's furthest atom, of Cu, moved 0.35 Å; less sure, for charge in r²SCAN's own bands and a negative barrier)"], "bonding": "shortest distance across 2.29 Å (Si–Cu, the film's atom first); contacts within 1.17 times their covalent radii and 0.7 Å of both atoms' shortest: Si–Cu 2.8 per nm² at 2.29–2.37 Å, Al–Cu 9.7 per nm² at 2.41–2.96 Å, Al–As 4.2 per nm² at 2.59–2.75 Å, Al–Sr 4.2 per nm² at 3.36–3.45 Å", "structure": {"cell_A": [[8.484, 0.0, 0.0], [0.0, 8.512, 0.0], [0.0, 0.0, 50.4]], "symbols": "Cu As Sr Sr Cu As Cu As Sr Sr Cu As Cu As Sr Sr Cu As Cu As Sr Sr Cu As Cu As Sr Sr Cu As Cu As Sr Sr As Cu Cu As Sr Sr Cu As Cu As Sr Sr Cu As Cu As Sr Sr Cu As Cu As Sr Sr Cu As Cu As Sr Sr Cu As Cu As Sr Sr As Cu Al Al Si Si Fe Fe Si Si Al Al Al Al Al Al Si Si Fe Fe Si Si Al Al Al Al Al Al Si Si Fe Fe Si Si Al Al Al Al Al Al Si Si Fe Fe Si Si Al Al Al Al Al Al Si Si Fe Fe Si Si Al Al Al Al Al Al Si Si Fe Fe Si Si Al Al Al Al", "substrate_atoms": 72, "positions_from_the_learned_potential_A": [[2.12, 6.38, 7.21], [8.48, 6.38, 8.04], [2.12, 0.02, 9.31], [2.12, 4.23, 9.31], [4.24, 6.38, 10.48], [4.24, 2.13, 10.44], [2.12, 2.13, 11.7], [2.12, 6.38, 11.69], [0.0, 0.0, 12.92], [0.0, 4.26, 12.92], [2.12, 6.38, 14.15], [2.12, 2.13, 14.15], [0.0, 2.13, 15.37], [0.0, 6.38, 15.37], [2.12, 0.0, 16.6], [2.12, 4.26, 16.6], [4.24, 6.38, 17.82], [4.24, 2.13, 17.82], [2.12, 2.13, 19.05], [2.12, 6.38, 19.05], [0.0, 0.0, 20.27], [0.0, 4.26, 20.27], [2.12, 6.38, 21.49], [2.12, 2.13, 21.49], [0.0, 2.13, 22.72], [0.0, 6.38, 22.72], [2.12, 8.51, 23.93], [2.12, 4.27, 23.94], [4.24, 6.41, 25.15], [4.23, 2.11, 25.18], [2.12, 2.12, 26.39], [2.11, 6.4, 26.34], [8.48, 8.44, 27.54], [0.04, 4.43, 27.79], [2.19, 2.18, 28.83], [8.48, 1.97, 29.95], [6.36, 6.38, 7.21], [4.24, 6.38, 8.04], [6.37, 0.02, 9.31], [6.36, 4.23, 9.31], [8.48, 6.38, 10.48], [0.0, 2.13, 10.44], [6.36, 2.13, 11.7], [6.36, 6.38, 11.69], [4.24, 0.0, 12.92], [4.24, 4.26, 12.92], [6.36, 6.38, 14.15], [6.36, 2.13, 14.15], [4.24, 2.13, 15.37], [4.24, 6.38, 15.37], [6.36, 0.0, 16.6], [6.36, 4.26, 16.6], [8.48, 6.38, 17.82], [8.48, 2.13, 17.82], [6.36, 2.13, 19.05], [6.36, 6.38, 19.05], [4.24, 0.0, 20.27], [4.24, 4.26, 20.27], [6.36, 6.38, 21.49], [6.36, 2.13, 21.49], [4.24, 2.13, 22.72], [4.24, 6.38, 22.72], [6.36, 8.5, 23.93], [6.37, 4.27, 23.94], [8.48, 6.37, 25.15], [0.02, 2.15, 25.19], [6.36, 2.11, 26.27], [6.36, 6.38, 26.36], [4.21, 8.36, 27.73], [4.21, 4.34, 27.52], [6.41, 2.22, 28.64], [4.4, 2.16, 30.0], [7.12, 2.42, 43.19], [4.14, 3.68, 43.19], [5.45, 6.68, 42.92], [8.38, 5.37, 42.92], [6.23, 0.29, 42.14], [6.27, 4.59, 42.15], [5.51, 2.48, 41.26], [4.09, 5.31, 41.26], [7.17, 6.76, 41.06], [8.31, 3.63, 41.07], [6.17, 0.39, 39.82], [6.17, 4.64, 39.82], [5.18, 2.54, 38.56], [4.04, 5.63, 38.56], [6.85, 6.8, 38.37], [8.26, 3.95, 38.37], [1.87, 4.7, 37.48], [6.12, 4.7, 37.48], [6.85, 2.54, 36.6], [4.02, 3.95, 36.6], [5.18, 6.79, 36.4], [8.28, 5.63, 36.4], [6.16, 4.65, 35.14], [6.2, 0.39, 35.16], [7.21, 2.51, 33.92], [4.06, 3.64, 33.9], [5.56, 6.73, 33.66], [8.33, 5.26, 33.7], [6.29, 0.31, 32.83], [6.24, 4.53, 32.79], [5.43, 2.37, 32.12], [4.18, 5.4, 32.0], [7.13, 6.59, 31.56], [8.43, 3.79, 31.64], [6.44, 0.41, 30.44], [5.96, 4.31, 30.39], [2.88, 6.68, 43.19], [8.38, 7.94, 43.19], [1.21, 2.43, 42.92], [4.14, 1.11, 42.92], [1.99, 4.55, 42.14], [2.03, 0.33, 42.15], [1.27, 6.73, 41.26], [8.33, 1.05, 41.26], [2.93, 2.5, 41.06], [4.07, 7.89, 41.07], [1.93, 4.65, 39.82], [1.93, 0.38, 39.82], [0.94, 6.79, 38.56], [8.28, 1.38, 38.56], [2.61, 2.54, 38.37], [4.02, 8.21, 38.37], [6.12, 0.44, 37.48], [1.88, 0.44, 37.48], [2.61, 6.8, 36.6], [8.26, 8.21, 36.6], [0.94, 2.54, 36.4], [4.03, 1.37, 36.4], [1.91, 0.36, 35.15], [1.94, 4.67, 35.14], [2.96, 6.76, 33.85], [8.3, 7.82, 33.89], [1.27, 2.48, 33.74], [4.09, 0.97, 33.72], [2.05, 4.57, 32.78], [1.99, 0.29, 32.83], [1.17, 6.65, 31.97], [8.39, 1.09, 32.08], [2.8, 2.4, 31.79], [4.17, 7.97, 31.6], [2.31, 4.86, 30.32], [1.81, 0.11, 30.42]], "relaxed_positions_A": [[2.12, 6.38, 7.21], [8.48, 6.38, 8.04], [2.12, 0.02, 9.31], [2.12, 4.23, 9.31], [4.24, 6.38, 10.48], [4.24, 2.13, 10.44], [2.12, 2.13, 11.7], [2.12, 6.38, 11.69], [0.0, 0.0, 12.92], [0.0, 4.26, 12.92], [2.12, 6.38, 14.15], [2.12, 2.13, 14.15], [0.0, 2.13, 15.37], [0.0, 6.38, 15.37], [2.12, 0.0, 16.6], [2.12, 4.26, 16.6], [4.24, 6.38, 17.82], [4.24, 2.13, 17.82], [2.12, 2.13, 19.05], [2.12, 6.38, 19.05], [0.0, 0.0, 20.27], [0.0, 4.26, 20.27], [2.12, 6.38, 21.49], [2.12, 2.13, 21.49], [0.0, 2.13, 22.72], [0.0, 6.38, 22.72], [2.12, 8.5, 23.94], [2.12, 4.26, 23.95], [4.24, 6.4, 25.14], [4.23, 2.11, 25.18], [2.13, 2.09, 26.37], [2.12, 6.39, 26.33], [8.48, 8.42, 27.57], [0.03, 4.38, 27.72], [2.18, 2.17, 28.81], [8.48, 1.9, 29.96], [6.36, 6.38, 7.21], [4.24, 6.38, 8.04], [6.37, 0.02, 9.31], [6.36, 4.23, 9.31], [8.48, 6.38, 10.48], [0.0, 2.13, 10.44], [6.36, 2.13, 11.7], [6.36, 6.38, 11.69], [4.24, 0.0, 12.92], [4.24, 4.26, 12.92], [6.36, 6.38, 14.15], [6.36, 2.13, 14.15], [4.24, 2.13, 15.37], [4.24, 6.38, 15.37], [6.36, 0.0, 16.6], [6.36, 4.26, 16.6], [8.48, 6.38, 17.82], [8.48, 2.13, 17.82], [6.36, 2.13, 19.05], [6.36, 6.38, 19.05], [4.24, 0.0, 20.27], [4.24, 4.26, 20.27], [6.36, 6.38, 21.49], [6.36, 2.13, 21.49], [4.24, 2.13, 22.72], [4.24, 6.38, 22.72], [6.36, 8.5, 23.94], [6.36, 4.27, 23.94], [8.48, 6.37, 25.14], [0.01, 2.13, 25.19], [6.35, 2.12, 26.29], [6.36, 6.38, 26.36], [4.24, 8.34, 27.73], [4.2, 4.33, 27.57], [6.39, 2.26, 28.66], [4.39, 2.01, 30.06], [7.13, 2.45, 43.25], [4.16, 3.71, 43.24], [5.47, 6.71, 42.98], [8.39, 5.39, 42.98], [6.24, 0.32, 42.2], [6.29, 4.61, 42.2], [5.52, 2.5, 41.31], [4.1, 5.34, 41.32], [7.19, 6.79, 41.12], [8.32, 3.66, 41.12], [6.18, 0.42, 39.88], [6.18, 4.67, 39.88], [5.19, 2.56, 38.62], [4.05, 5.66, 38.62], [6.86, 6.83, 38.43], [8.28, 3.98, 38.43], [1.89, 4.73, 37.54], [6.13, 4.73, 37.54], [6.86, 2.57, 36.65], [4.03, 3.98, 36.65], [5.2, 6.82, 36.46], [8.29, 5.66, 36.46], [6.18, 4.67, 35.19], [6.21, 0.4, 35.21], [7.2, 2.52, 33.96], [4.08, 3.73, 33.9], [5.52, 6.74, 33.7], [8.35, 5.29, 33.7], [6.3, 0.34, 32.9], [6.24, 4.53, 32.82], [5.41, 2.37, 32.17], [4.17, 5.45, 31.93], [7.14, 6.63, 31.69], [8.44, 3.77, 31.67], [6.45, 0.41, 30.48], [5.97, 4.32, 30.43], [2.89, 6.71, 43.25], [8.4, 7.97, 43.24], [1.22, 2.46, 42.98], [4.15, 1.14, 42.98], [2.0, 4.57, 42.2], [2.04, 0.36, 42.2], [1.28, 6.76, 41.31], [8.34, 1.08, 41.32], [2.95, 2.53, 41.12], [4.08, 7.92, 41.12], [1.94, 4.68, 39.88], [1.94, 0.41, 39.88], [0.95, 6.82, 38.62], [8.29, 1.4, 38.62], [2.62, 2.57, 38.43], [4.03, 8.24, 38.43], [6.13, 0.47, 37.54], [1.89, 0.47, 37.54], [2.62, 6.83, 36.65], [8.27, 8.24, 36.65], [0.96, 2.56, 36.46], [4.05, 1.4, 36.46], [1.92, 0.38, 35.21], [1.95, 4.68, 35.18], [2.93, 6.76, 33.87], [8.34, 7.84, 33.92], [1.26, 2.5, 33.77], [4.1, 1.0, 33.77], [2.04, 4.58, 32.8], [2.0, 0.32, 32.88], [1.2, 6.68, 31.95], [8.41, 1.11, 32.11], [2.81, 2.42, 31.83], [4.18, 8.04, 31.65], [2.2, 4.85, 30.33], [1.83, 0.15, 30.45]], "largest_force_eV_per_A": 0.054}, "notes_on_the_results": {"warnings": ["The Fermi level has reached r²SCAN's own valence band, whose carriers hold it back, so the barriers are less sure. The edges are read just behind the relaxed atoms.", "A negative barrier's size isn't reliable, since the edges were corrected after the charge had settled, and the k-mesh misses the band's extremum. It means that there is little or no barrier, and that the other is about the gap."]}, "run_times": ["structure search with the learned potential PET-MAD and D3 (144 atoms): 348 s on 16 vCPUs (AMD EPYC).", "r²SCAN+rVV10 potentials and edges of a bulk crystal in our DFT code (6 atoms): 8 s on 16 vCPUs (AMD EPYC).", "HSE06 band edges of a bulk crystal in our DFT code (6 atoms): 10 s on 16 vCPUs (AMD EPYC).", "r²SCAN+rVV10 relaxation of a slab in our DFT code, 7 runs (72 to 144 atoms): 42 to 395 s each on 16 vCPUs (AMD EPYC, Intel Xeon).", "r²SCAN+rVV10 single point of a slab in our DFT code, 7 runs (72 to 144 atoms): 41 to 501 s each on 16 vCPUs (AMD EPYC)."]}